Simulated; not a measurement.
{"formula": "HfNi2Pt", "space_group": "Cmcm", "property": "Bader charges", "method": {"name": "r²SCAN, with Bader's analysis of the density", "program": "our DFT code", "known_error": "In our tests on over 100 crystals, our DFT code's and VASP's mean charges of an element differed by 0.01 e in the median, and by about 0.3 e at most, in perchlorates, where our DFT code's match a calculation with all the electrons."}, "notes": ["A Bader charge is not an oxidation state: in a salt it's usually smaller, and in an alloy it also counts how the atoms share the space.", "Our own script averages the atoms' charges, and gives any maximum of the density on a bond between two like atoms of a non-metal or metalloid to those atoms.", "Electrons between the atoms, as in an electride, count as an atom's unless the density has a maximum there.", "The values leave out spin–orbit coupling."], "values": {"mean_charges_e": {"Hf": 1.78, "Ni": -0.28, "Pt": -1.22}, "mean_basin_volumes_Å3": {"Hf": 11.9, "Ni": 12.2, "Pt": 19.1}}, "structure": {"cell": {"a": 5.459, "b": 9.233, "c": 4.389}, "sites": [["Hf", "4c", 0, 0.1608, 0.25], ["Ni", "8g", 0.2406, 0.4208, 0.25], ["Pt", "4c", 0, 0.66, 0.25]], "relaxed_in": "r²SCAN", "starting_structure": "a guess, made by putting other elements into another crystal's structure, and relaxing or resizing it with learned potentials"}, "ground_state": {"method": "r²SCAN", "program": "our DFT code", "energy_above_hull_meV_per_atom": 0, "magnetic_order": "none"}, "run_times": {"this_property": ["Our DFT code, r²SCAN single point with Bader charges (8 atoms, 768 k-points): 52 s on 4 vCPUs (Intel Xeon)."]}}